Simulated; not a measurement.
{"formula": "Y7Co4InGe12", "space_group": "P4/m", "property": "Bader charges", "method": {"name": "r²SCAN, with Bader's analysis of the density", "program": "our DFT code", "known_error": "In our tests on over 100 crystals, our DFT code's and VASP's mean charges of an element differed by 0.01 e in the median, and by about 0.3 e at most, in perchlorates, where our DFT code's match a calculation with all the electrons."}, "notes": ["Sites are numbered by element in the order of the structure's list, and are given only where an element's atoms differ by 0.05 e or more.", "A Bader charge is not an oxidation state: in a salt it's usually smaller, and in an alloy it also counts how the atoms share the space.", "Our own script averages the atoms' charges, and gives any maximum of the density on a bond between two like atoms of a non-metal or metalloid to those atoms.", "Electrons between the atoms, as in an electride, count as an atom's unless the density has a maximum there."], "structure": {"cell": {"a": 10.344, "c": 4.179}, "sites": [["Y", "1a", 0, 0, 0], ["Y", "2f", 0, 0.5, 0.5], ["Y", "4k", 0.3211, 0.3259, 0.5], ["Co", "4j", 0.1171, 0.7231, 0], ["In", "1c", 0.5, 0.5, 0], ["Ge", "4j", 0.1123, 0.2864, 0], ["Ge", "4j", 0.2122, 0.5153, 0], ["Ge", "4k", 0.0644, 0.8032, 0.5]], "relaxed_in": "r²SCAN", "starting_structure": "a guess, made by putting other elements into another crystal's structure, and relaxing or resizing it with learned potentials"}, "values": {"mean_charges_e": {"Y": 1.63, "Co": -0.51, "In": -0.55, "Ge": -0.73}, "charges_of_unlike_sites_e": {"Y1": 1.68, "Y2": 1.68, "Y3": 1.59, "Ge1": -0.55, "Ge2": -1.25, "Ge3": -0.41}, "mean_basin_volumes_Å3": {"Y": 15.5, "Co": 14.2, "In": 27.3, "Ge": 21.2}}, "ground_state": {"method": "r²SCAN", "program": "our DFT code", "energy_above_hull_meV_per_atom": 0, "magnetic_order": "none"}, "run_times": {"this_property": ["Our DFT code, r²SCAN single point with Bader charges (24 atoms, 192 k-points): 45 s on 16 vCPUs (Intel Xeon)."]}}